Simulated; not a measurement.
{"material": "I4/mcm Hf₂Si(211) on P6₃/mmc MoTe₂(0001)", "family": "metals on semiconductors and insulators", "design": {"substrate": "MoTe2", "film": "Hf2Si", "fit": 1}, "method": "One abrupt interface between two stoichiometric slabs in vacuum, at 0 K, with the film strained to the substrate. Indices are on the axes of each space group's standard setting. Each crystal was relaxed beforehand in r²SCAN+rVV10 in VASP. The learned potential PET-MAD ranked its faces and endings, and with D3 chose the arrangement, and but for magnetic metals and some other magnets set the film's thinning and inner displacements and each slab's far face, which DFT holds as they are. r²SCAN+rVV10 in our DFT code (PAW, 480 eV, dipole correction) relaxed up to 6 Å on each side of the interface, and the same atoms of each slab alone, for up to three pairs of endings. The values are those of the pair with the highest work of separation less the cost of its two cuts, which is the potential's less what the bare slabs gain in DFT. Band edges are those of the unstrained bulk crystals in HSE06, plus any spin–orbit shift from r²SCAN in VASP, lined up by the atoms' potentials in each slab's middle, and followed to the interface along any field there.", "check_against_measurements": {"summary": "The barriers were compared with published measurements on 249 pairs, whatever face was measured and with a pair's two barriers related by its measured gap, and were 0.45 eV off for electrons and 0.53 for holes (root mean square), with the largest misses on wide gaps. Their differences between two substrates under one metal beat predicting none, though for electrons only narrowly without the gaps of over 5 eV, but those between two metals on one substrate didn't: they were 0.44 eV off against 0.38, though 70% of those measured at 0.2 eV or more had the right sign. The works were compared with those of 62 pairs, mostly from liquid drops on ceramics or glass and then raised by 28% (the median by which the solid metals' calculated surface energies exceed their liquids' measured surface tensions), and were 0.76 J/m² too high on average, most of all on nitrides, SiC and diamond, and their differences were worse than predicting none (1.04 against 0.54 J/m²). The dipole is unchecked. Where two metals' barriers were calculated to differ by 0.65 eV or more, the measured difference was typically a third of that, so a ranking of metals is the calculation's, and may not hold in real contacts. The 25 electron barriers that were calculated at 0.6 eV or less, with 1.5 eV or more for holes, were 0.5 eV too low on average. About a fifth of the library was added after this comparison: most of its magnets, ordered alloys and semimetals, every crystal of over 24 atoms, and those with Pr, Nd or a noble gas. Eleven electron barriers with those metals, seven of them Cr's, were then 0.77 eV off, or 0.43 without Cr on BN, which was 2.2 eV too low. Three more were stopped unfinished.", "properties": {"electron barrier": {"bar": "missed, with an error in a change of substrate of 0.63 eV, against a bar of 0.40 and 1.31 for predicting no change", "least_change_taken_as_resolved": "0.65 eV"}, "hole barrier": {"bar": "missed, with an error in a change of substrate of 0.80 eV, against a bar of 0.40 and 1.71 for predicting no change", "least_change_taken_as_resolved": "0.8 eV"}}, "failed": {"a barrier's change between two metals on one substrate": "an error of 0.44 eV, against a bar of 0.40 and 0.38 for predicting no change", "work of separation": "an error in a change of 1.04 J/m², against a bar of 0.45 and 0.54 for predicting no change"}}, "known_limit": "Against measurements of liquid metals on crystals with a gap, this method's works of separation did worse than predicting no change. They are those of ideal, clean faces, and can be many times the measured ones, above all on diamond, SiC and nitrides.", "warnings": ["Nothing tests how far the two crystals would react in time, or whether this interface could be grown. Other faces, endings or oxygen contents can give very different values."], "substrate": {"formula": "MoTe2", "space_group": "P6_3/mmc", "lattice_lengths_A": [3.546, 3.546, 14.239], "face": "(0001)", "cells_in_the_ending": 1, "outer_planes_before_relaxing": "Te, Mo at 1.8 Å", "on_the_relaxed_bare_face": "each element's outermost atom lies at a depth of 0.0 Å for Te and 1.8 Å for Mo", "hse06_gap_eV": 1.21, "r2scan_rvv10_gap_without_spin_orbit_coupling_eV": 0.9, "spin_orbit_coupling_included": true, "bare_ionisation_energy_eV": 5.14, "bare_electron_affinity_eV": 3.93}, "film": {"formula": "Hf2Si", "space_group": "I4/mcm", "lattice_lengths_A": [6.538, 6.538, 5.157], "face": "(211)", "cells_in_the_ending": 1, "outer_planes_before_relaxing": "HfSi, Hf₂ at 0.6 Å, HfSi at 1.2 Å, HfSi at 2.7 Å", "on_the_relaxed_bare_face": "each element's outermost atom lies at a depth of 0.0 Å for Si and 0.4 Å for Hf", "note": "The lattice lengths are the unstrained crystal's, and the bare levels the strained film's.", "bare_work_function_eV": 4.21}, "fit": "3 cells of Hf₂Si(211) on 12 of MoTe₂(0001), with [1-31] along [1-210], in 130.7 Å² and 234 atoms; the film is strained by +2.3% and −1.8% in the plane and +0.0% along its normal", "values": {"electron_barrier_eV": 0.4, "hole_barrier_eV": 0.81, "work_of_separation_J_per_m2": 0.99, "shortest_distance_across_A": 2.62, "interface_dipole_eV": -0.12}, "standard_errors": {}, "definitions": {"electron_barrier_eV": "The substrate's conduction edge less the Fermi level.", "hole_barrier_eV": "The Fermi level less the substrate's valence edge.", "work_of_separation_J_per_m2": "The energy to part the interface into two relaxed slabs, with the film still strained.", "shortest_distance_across_A": "The shortest distance between an atom of the substrate and one of the film.", "interface_dipole_eV": "How far joining raises the film's levels against the substrate's, from where a common vacuum level puts them."}, "search": ["the learned potential PET-MAD, with D3's dispersion, relaxed 32 placings, and has a work of separation of 1.21 J/m² for this one", "MoTe₂ ends, before relaxing and in one cell of its face, in Te, Mo at 1.8 Å", "Hf₂Si ends, before relaxing and in one cell of its face, in HfSi, Hf₂ at 0.6 Å, HfSi at 1.2 Å, HfSi at 2.7 Å"], "other_endings": [], "bonding": "shortest distance across 2.62 Å (Si–Te, the film's atom first); contacts within 1.17 times their covalent radii and 0.7 Å of both atoms' shortest: Si–Te 0.8 per nm² at 2.62 Å, Hf–Te 13.8 per nm² at 2.84–3.46 Å", "structure": {"cell_A": [[-5.319, -9.212, 0.0], [10.637, -6.142, 0.0], [0.0, 0.0, 51.84]], "symbols": "Te Mo Te Te Mo Te Te Mo Te Te Mo Te Te Mo Te Te Mo Te Te Mo Te Te Mo Te Te Mo Te Te Mo Te Te Mo Te Te Mo Te Te Mo Te Te Mo Te Te Mo Te Te Mo Te Te Mo Te Te Mo Te Te Mo Te Te Mo Te Te Mo Te Te Mo Te Te Mo Te Te Mo Te Te Mo Te Te Mo Te Te Mo Te Te Mo Te Te Mo Te Te Mo Te Te Mo Te Te Mo Te Te Mo Te Te Mo Te Te Mo Te Te Mo Te Te Mo Te Te Mo Te Te Mo Te Te Mo Te Te Mo Te Te Mo Te Te Mo Te Te Mo Te Te Mo Te Te Mo Te Te Mo Te Te Mo Te Si Hf Hf Hf Hf Si Si Hf Hf Hf Hf Si Si Hf Hf Hf Hf Si Si Hf Hf Hf Hf Si Si Hf Hf Hf Hf Si Si Hf Hf Hf Hf Si Si Hf Hf Hf Hf Si Si Hf Hf Hf Hf Si Si Hf Hf Hf Hf Si Si Hf Hf Hf Hf Si Si Hf Hf Hf Hf Si Si Hf Hf Hf Hf Si Si Hf Hf Hf Hf Si Si Hf Hf Hf Hf Si Si Hf Hf Hf Hf Si", "substrate_atoms": 144, "positions_from_the_learned_potential_A": [[-0.0, -8.19, 6.7], [-1.78, -7.16, 8.49], [-0.01, -8.19, 10.29], [-1.77, -7.17, 13.76], [-0.0, -8.19, 15.56], [-1.77, -7.17, 17.35], [-0.0, -8.19, 20.88], [-1.77, -7.17, 22.68], [-0.0, -8.19, 24.47], [-1.76, -7.14, 27.94], [-0.02, -7.92, 29.83], [-1.77, -7.07, 31.83], [-1.78, -5.12, 6.7], [7.08, -10.24, 8.49], [-1.78, -5.12, 10.29], [7.09, -10.24, 13.76], [-1.77, -5.12, 15.56], [7.09, -10.24, 17.35], [-1.77, -5.12, 20.88], [7.09, -10.24, 22.68], [-1.77, -5.12, 24.47], [7.13, -10.32, 27.83], [-1.91, -5.2, 29.77], [7.02, -10.24, 31.53], [5.31, -11.26, 6.7], [3.54, -10.24, 8.49], [5.31, -11.26, 10.29], [3.55, -10.24, 13.76], [5.32, -11.26, 15.56], [3.55, -10.24, 17.35], [5.32, -11.26, 20.88], [3.55, -10.24, 22.68], [5.32, -11.26, 24.47], [3.54, -10.25, 27.79], [5.3, -11.16, 29.65], [3.55, -10.24, 31.51], [3.54, -8.19, 6.7], [1.77, -7.16, 8.49], [3.54, -8.19, 10.29], [1.77, -7.17, 13.76], [3.55, -8.19, 15.56], [1.77, -7.17, 17.35], [3.55, -8.19, 20.88], [1.77, -7.17, 22.68], [3.55, -8.19, 24.47], [1.7, -7.06, 27.94], [3.32, -8.3, 29.65], [1.84, -7.15, 31.66], [1.77, -5.12, 6.7], [-0.01, -4.09, 8.49], [1.77, -5.12, 10.29], [-0.0, -4.09, 13.76], [1.77, -5.12, 15.56], [-0.0, -4.09, 17.35], [1.77, -5.12, 20.88], [-0.0, -4.09, 22.68], [1.77, -5.12, 24.47], [0.03, -4.04, 28.19], [1.96, -5.13, 29.85], [-0.02, -4.0, 31.49], [-0.0, -2.05, 6.7], [8.86, -7.16, 8.49], [-0.01, -2.05, 10.29], [8.86, -7.17, 13.76], [-0.0, -2.05, 15.56], [8.86, -7.17, 17.35], [-0.0, -2.05, 20.88], [8.86, -7.17, 22.68], [-0.0, -2.05, 24.47], [8.91, -7.2, 27.85], [0.01, -1.8, 29.81], [8.73, -7.18, 31.6], [7.09, -8.19, 6.7], [5.31, -7.16, 8.49], [7.09, -8.19, 10.29], [5.32, -7.17, 13.76], [7.09, -8.19, 15.56], [5.32, -7.17, 17.35], [7.09, -8.19, 20.88], [5.32, -7.17, 22.68], [7.09, -8.19, 24.47], [5.29, -7.16, 28.02], [7.26, -8.34, 29.63], [5.3, -7.2, 31.1], [5.31, -5.12, 6.7], [3.54, -4.09, 8.49], [5.31, -5.12, 10.29], [3.55, -4.09, 13.76], [5.32, -5.12, 15.56], [3.55, -4.09, 17.35], [5.32, -5.12, 20.88], [3.55, -4.09, 22.68], [5.32, -5.12, 24.47], [3.49, -4.05, 27.9], [5.27, -4.88, 29.69], [3.69, -4.06, 31.81], [3.54, -2.05, 6.7], [1.77, -1.02, 8.49], [3.54, -2.05, 10.29], [1.77, -1.02, 13.76], [-1.77, -11.26, 15.56], [1.77, -1.02, 17.35], [-1.77, -11.26, 20.88], [1.77, -1.02, 22.68], [-1.77, -11.26, 24.47], [-3.52, -10.18, 27.98], [3.42, -2.13, 29.77], [-3.48, -10.17, 31.65], [-3.55, -8.19, 6.7], [5.31, -13.31, 8.49], [-3.55, -8.19, 10.29], [5.32, -13.31, 13.76], [-3.55, -8.19, 15.56], [5.32, -13.31, 17.35], [-3.55, -8.19, 20.88], [5.32, -13.31, 22.68], [-3.55, -8.19, 24.47], [5.34, -13.37, 28.05], [-3.38, -8.19, 29.82], [5.27, -13.29, 31.42], [8.86, -5.12, 6.7], [7.08, -4.09, 8.49], [8.86, -5.12, 10.29], [7.09, -4.09, 13.76], [3.55, -14.33, 15.56], [7.09, -4.09, 17.35], [3.55, -14.33, 20.88], [7.09, -4.09, 22.68], [3.55, -14.33, 24.47], [7.08, -4.11, 27.83], [8.72, -5.23, 29.68], [7.11, -4.13, 31.48], [1.77, -11.26, 6.7], [-0.01, -10.24, 8.49], [1.77, -11.26, 10.29], [-0.0, -10.24, 13.76], [1.77, -11.26, 15.56], [-0.0, -10.24, 17.35], [1.77, -11.26, 20.88], [-0.0, -10.24, 22.68], [1.77, -11.26, 24.47], [-0.01, -10.15, 28.12], [1.94, -11.35, 29.65], [0.06, -10.23, 31.33], [3.79, -8.29, 45.14], [1.68, -4.23, 44.78], [4.64, -5.75, 44.49], [1.15, -9.29, 44.44], [4.05, -2.61, 44.08], [2.12, -6.79, 43.96], [5.78, -4.16, 42.57], [3.85, -8.26, 42.34], [1.44, -2.66, 42.03], [3.22, -5.15, 41.92], [0.86, -7.72, 41.6], [4.19, -2.62, 41.32], [-2.73, -10.27, 40.05], [5.94, -4.15, 39.81], [3.55, -6.72, 39.48], [0.02, -10.24, 39.35], [2.95, -3.59, 39.02], [0.98, -7.7, 38.78], [4.68, -5.13, 37.5], [-2.63, -10.28, 37.25], [0.31, -11.81, 36.91], [2.11, -6.11, 36.81], [5.06, -7.66, 36.51], [3.07, -3.57, 36.2], [1.44, -2.05, 34.92], [4.83, -5.12, 34.76], [2.34, -7.69, 34.4], [-1.11, -11.26, 34.15], [1.79, -4.6, 33.97], [5.1, -7.64, 33.74], [9.11, -7.27, 45.14], [1.68, -12.42, 44.78], [4.64, -13.93, 44.49], [6.47, -8.27, 44.44], [4.05, -10.8, 44.08], [7.44, -5.77, 43.96], [5.78, -12.35, 42.57], [9.17, -7.23, 42.34], [1.44, -10.85, 42.03], [3.22, -13.34, 41.92], [6.18, -6.7, 41.6], [4.19, -10.81, 41.32], [2.59, -9.25, 40.05], [5.94, -12.34, 39.81], [8.87, -5.69, 39.48], [5.34, -9.21, 39.35], [2.95, -11.78, 39.02], [6.29, -6.68, 38.78], [4.7, -13.31, 37.49], [2.71, -9.23, 37.27], [5.67, -10.76, 36.91], [7.44, -5.09, 36.82], [-0.26, -0.52, 36.55], [3.12, -11.75, 36.3], [1.43, -10.18, 34.97], [4.8, -13.3, 34.68], [7.75, -6.6, 34.35], [4.2, -10.2, 34.31], [1.85, -12.71, 34.17], [-0.17, -0.48, 33.9], [-1.53, -9.32, 45.14], [7.0, -11.4, 44.78], [-0.68, -6.77, 44.49], [1.15, -1.1, 44.44], [-1.27, -3.64, 44.08], [-3.2, -7.81, 43.96], [0.47, -5.19, 42.57], [-1.47, -9.28, 42.34], [6.76, -9.83, 42.03], [-2.1, -6.18, 41.92], [-4.46, -8.74, 41.6], [-1.13, -3.64, 41.32], [7.91, -8.23, 40.05], [0.62, -5.17, 39.81], [-1.77, -7.74, 39.48], [0.02, -2.05, 39.35], [-2.37, -4.62, 39.02], [-4.34, -8.72, 38.78], [-0.64, -6.15, 37.51], [8.02, -8.21, 37.26], [0.33, -3.62, 36.91], [-3.2, -7.15, 36.76], [-0.3, -8.72, 36.57], [-2.22, -4.58, 36.25], [6.78, -9.12, 34.88], [-0.56, -6.2, 34.76], [-2.92, -8.74, 34.29], [-1.08, -3.09, 34.22], [7.18, -11.68, 34.04], [-0.18, -8.71, 33.91]], "relaxed_positions_A": [[-0.0, -8.19, 6.7], [-1.78, -7.16, 8.49], [-0.01, -8.19, 10.29], [-1.77, -7.17, 13.76], [0.0, -8.19, 15.56], [-1.77, -7.17, 17.35], [0.0, -8.19, 20.88], [-1.77, -7.17, 22.68], [0.0, -8.19, 24.47], [-1.77, -7.19, 28.0], [-0.09, -8.15, 29.88], [-1.78, -7.07, 31.83], [-1.78, -5.12, 6.7], [7.08, -10.24, 8.49], [-1.78, -5.12, 10.29], [7.09, -10.24, 13.76], [-1.77, -5.12, 15.56], [7.09, -10.24, 17.35], [-1.77, -5.12, 20.88], [7.09, -10.24, 22.68], [-1.77, -5.12, 24.47], [7.12, -10.34, 27.98], [-1.74, -5.2, 29.8], [7.05, -10.3, 31.48], [5.31, -11.26, 6.7], [3.54, -10.24, 8.49], [5.31, -11.26, 10.29], [3.55, -10.24, 13.76], [5.32, -11.26, 15.56], [3.55, -10.24, 17.35], [5.32, -11.26, 20.88], [3.55, -10.24, 22.68], [5.32, -11.26, 24.47], [3.53, -10.29, 27.88], [5.24, -11.38, 29.71], [3.57, -10.26, 31.55], [3.54, -8.19, 6.7], [1.77, -7.16, 8.49], [3.54, -8.19, 10.29], [1.77, -7.17, 13.76], [3.55, -8.19, 15.56], [1.77, -7.17, 17.35], [3.55, -8.19, 20.88], [1.77, -7.17, 22.68], [3.55, -8.19, 24.47], [1.7, -7.11, 28.09], [3.54, -8.28, 29.68], [1.83, -7.2, 31.61], [1.77, -5.12, 6.7], [-0.01, -4.09, 8.49], [1.77, -5.12, 10.29], [0.0, -4.09, 13.76], [1.77, -5.12, 15.56], [0.0, -4.09, 17.35], [1.77, -5.12, 20.88], [0.0, -4.09, 22.68], [1.77, -5.12, 24.47], [0.04, -4.08, 28.1], [1.87, -5.04, 29.89], [-0.06, -4.03, 31.68], [-0.0, -2.05, 6.7], [8.86, -7.16, 8.49], [-0.01, -2.05, 10.29], [8.86, -7.17, 13.76], [0.0, -2.05, 15.56], [8.86, -7.17, 17.35], [0.0, -2.05, 20.88], [8.86, -7.17, 22.68], [0.0, -2.05, 24.47], [8.9, -7.21, 27.93], [-0.03, -1.98, 29.85], [8.75, -7.2, 31.63], [7.09, -8.19, 6.7], [5.31, -7.16, 8.49], [7.09, -8.19, 10.29], [5.32, -7.17, 13.76], [7.09, -8.19, 15.56], [5.32, -7.17, 17.35], [7.09, -8.19, 20.88], [5.32, -7.17, 22.68], [7.09, -8.19, 24.47], [5.3, -7.16, 27.92], [7.1, -8.23, 29.68], [5.3, -7.24, 31.35], [5.31, -5.12, 6.7], [3.54, -4.09, 8.49], [5.31, -5.12, 10.29], [3.55, -4.09, 13.76], [5.32, -5.12, 15.56], [3.55, -4.09, 17.35], [5.32, -5.12, 20.88], [3.55, -4.09, 22.68], [5.32, -5.12, 24.47], [3.49, -4.09, 27.94], [5.18, -5.1, 29.75], [3.67, -4.12, 31.86], [3.54, -2.05, 6.7], [1.77, -1.02, 8.49], [3.54, -2.05, 10.29], [1.77, -1.02, 13.76], [-1.77, -11.26, 15.56], [1.77, -1.02, 17.35], [-1.77, -11.26, 20.88], [1.77, -1.02, 22.68], [-1.77, -11.26, 24.47], [-3.52, -10.2, 28.12], [3.55, -2.19, 29.84], [-3.51, -10.14, 31.6], [-3.55, -8.19, 6.7], [5.31, -13.31, 8.49], [-3.55, -8.19, 10.29], [5.32, -13.31, 13.76], [-3.55, -8.19, 15.56], [5.32, -13.31, 17.35], [-3.55, -8.19, 20.88], [5.32, -13.31, 22.68], [-3.55, -8.19, 24.47], [5.35, -13.37, 27.9], [-3.57, -8.04, 29.85], [5.26, -13.26, 31.7], [8.86, -5.12, 6.7], [7.08, -4.09, 8.49], [8.86, -5.12, 10.29], [7.09, -4.09, 13.76], [3.55, -14.33, 15.56], [7.09, -4.09, 17.35], [3.55, -14.33, 20.88], [7.09, -4.09, 22.68], [3.55, -14.33, 24.47], [7.1, -4.15, 28.01], [8.99, -5.19, 29.74], [7.13, -4.19, 31.41], [1.77, -11.26, 6.7], [-0.01, -10.24, 8.49], [1.77, -11.26, 10.29], [0.0, -10.24, 13.76], [1.77, -11.26, 15.56], [0.0, -10.24, 17.35], [1.77, -11.26, 20.88], [0.0, -10.24, 22.68], [1.77, -11.26, 24.47], [-0.05, -10.22, 28.07], [1.82, -11.25, 29.74], [0.02, -10.31, 31.55], [3.76, -8.27, 45.23], [1.66, -4.21, 44.87], [4.61, -5.72, 44.58], [1.13, -9.27, 44.53], [4.03, -2.59, 44.17], [2.09, -6.77, 44.06], [5.76, -4.14, 42.66], [3.82, -8.24, 42.43], [1.42, -2.64, 42.12], [3.19, -5.13, 42.01], [0.84, -7.7, 41.69], [4.17, -2.6, 41.41], [-2.76, -10.25, 40.14], [5.92, -4.13, 39.9], [3.52, -6.7, 39.57], [-0.01, -10.21, 39.44], [2.92, -3.57, 39.12], [0.95, -7.68, 38.88], [4.66, -5.09, 37.61], [-2.65, -10.25, 37.34], [0.3, -11.8, 37.0], [2.09, -6.07, 36.9], [5.03, -7.62, 36.64], [3.04, -3.54, 36.32], [1.43, -2.01, 35.03], [4.77, -5.08, 34.87], [2.31, -7.65, 34.46], [-1.11, -11.24, 34.25], [1.78, -4.56, 34.09], [5.02, -7.61, 33.92], [9.08, -7.25, 45.23], [1.66, -12.4, 44.87], [4.61, -13.91, 44.58], [6.45, -8.24, 44.53], [4.03, -10.78, 44.17], [7.41, -5.74, 44.06], [5.76, -12.33, 42.66], [9.14, -7.21, 42.43], [1.42, -10.83, 42.12], [3.19, -13.32, 42.01], [6.15, -6.67, 41.69], [4.17, -10.78, 41.41], [2.56, -9.23, 40.14], [5.92, -12.31, 39.9], [8.84, -5.67, 39.57], [5.31, -9.19, 39.44], [2.92, -11.76, 39.12], [6.27, -6.65, 38.88], [4.67, -13.29, 37.6], [2.69, -9.21, 37.36], [5.64, -10.76, 37.0], [7.41, -5.05, 36.89], [-0.28, -0.47, 36.64], [3.07, -11.73, 36.37], [1.42, -10.16, 35.08], [4.76, -13.27, 34.8], [7.72, -6.59, 34.44], [4.16, -10.18, 34.39], [1.83, -12.68, 34.16], [-0.21, -0.44, 33.97], [-1.56, -9.29, 45.23], [6.97, -11.38, 44.87], [-0.7, -6.75, 44.58], [1.13, -1.08, 44.53], [-1.29, -3.61, 44.17], [-3.23, -7.79, 44.06], [0.44, -5.16, 42.66], [-1.5, -9.26, 42.43], [6.74, -9.8, 42.12], [-2.12, -6.15, 42.01], [-4.48, -8.72, 41.69], [-1.15, -3.62, 41.41], [7.88, -8.2, 40.14], [0.6, -5.15, 39.9], [-1.8, -7.72, 39.57], [-0.01, -2.02, 39.44], [-2.4, -4.59, 39.12], [-4.37, -8.7, 38.88], [-0.67, -6.12, 37.6], [8.01, -8.18, 37.35], [0.3, -3.6, 36.99], [-3.23, -7.13, 36.84], [-0.31, -8.67, 36.66], [-2.26, -4.56, 36.35], [6.74, -9.1, 35.01], [-0.6, -6.15, 34.85], [-2.94, -8.75, 34.35], [-1.12, -3.07, 34.31], [7.12, -11.64, 34.12], [-0.21, -8.66, 34.02]], "largest_force_eV_per_A": 0.055}, "run_times": ["structure search with the learned potential PET-MAD and D3 (234 atoms): 311 s on 16 vCPUs (AMD EPYC).", "r²SCAN+rVV10 potentials and edges of a bulk crystal in our DFT code (6 atoms): 4 s on 16 vCPUs (AMD EPYC).", "HSE06 band edges of a bulk crystal in our DFT code (6 atoms): 31 s on 16 vCPUs (Intel Xeon).", "r²SCAN+rVV10 relaxation of a slab in our DFT code, 3 runs (90 to 234 atoms): 118 to 3,790 s each on 16 vCPUs (AMD EPYC).", "r²SCAN+rVV10 single point of a slab in our DFT code (234 atoms): 558 s on 60 vCPUs (Intel Xeon).", "r²SCAN+rVV10 single point of a slab in our DFT code, 2 runs (90 to 144 atoms): 81 to 221 s each on 16 vCPUs (AMD EPYC)."]}